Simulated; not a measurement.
{"formula": "Ra2GdBiO6", "space_group": "R-3", "property": "band gap", "method": {"name": "HSE06, without phonons or spin–orbit coupling, but for the values that name the coupling", "program": "dft", "known_error": "In our tests on 150 semiconductors to which it gave 1 to 4 eV, HSE06 missed the measured gap by 0.3 eV on average, and was up to about 1 eV too narrow in ionic ones."}, "notes": ["Whether the gap is direct is judged in the zone of the magnetic cell, which is twice as large as the crystal's primitive cell and folds its bands.", "That is with the moments along c, and is only an estimate, since a magnet's band edges may be other states in the two methods.", "The remaining notes are on the crystal's structure and ground state.", "Nearly all the compounds of Ra from which the hull is built are copies of like elements' compounds, so a missing competing phase is likelier than usual.", "r²SCAN can choose the wrong magnetic order, or give one to a crystal that really has none."], "caution": "The crystal's structure or ground state is in some doubt; see the notes after the results.", "structure": {"cell": {"a": 6.182, "c": 15.141}, "sites": [["Ra", "6c", 0, 0, 0.25], ["Gd", "3a", 0, 0, 0], ["Bi", "3b", 0, 0, 0.5], ["O", "18f", 0.0119, 0.5026, 0.247]], "relaxed_in": "r²SCAN", "starting_structure": "a guess, made by putting other elements into another crystal's structure, with its cell estimated from like compounds, by learned potentials and a fit to DFT's volumes"}, "values": {"band_gap_eV": 3.48, "gap_type": "indirect", "least_direct_gap_eV": 3.61, "band_gap_with_spin_orbit_eV": 3.48}, "ground_state": {"method": "r²SCAN", "program": "dft", "energy_above_hull_meV_per_atom": 0, "band_gap_eV": 2.45, "band_gap_with_spin_orbit_eV": 2.45, "magnetic_order": "antiferromagnetic", "kind_of_order_is_decided_in_this_method": false}, "notes_on_the_results": {"notes": ["Spin–orbit coupling doesn't change the gap in r²SCAN on this structure, and so is taken not to change HSE06's.", "The remaining notes are on the crystal's structure and ground state.", "The crystal's structure is within 0.1 Å of space group Fm-3m.", "The magnetic order is undecided, since the lowest states are too close to rank with confidence.", "The gap depends on the order: in r²SCAN and on the same k-points, another state, with a net moment of 7.0 μB per formula unit, has a gap that is 0.07 eV narrower."]}, "run_times": {"this_property": ["HSE06 single point with band energies (20 atoms, 18 k-points, bands at 8 k-points, spin-polarised): 42 s on 32 vCPUs (Intel Xeon)."]}}